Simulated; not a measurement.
{"formula": "Fr2PbF4", "space_group": "I4/mmm", "property": "orbital make-up of the electronic states", "method": {"name": "r²SCAN, with Löwdin's projections of the states", "program": "our DFT code", "known_error": "In our tests on 61 crystals, our DFT code and VASP agreed within 0.05 eV on a centre and 1 point on a share nine times in ten, but another choice of orbitals often changes a share by 10 to 60% of itself, and typically moves a centre by 0.1 eV, or by 0.3 for an early metal's d and 0.7 for a metal's p."}, "notes": ["Our DFT code projects the states on free atoms' orbitals, made orthogonal by Löwdin's method, and our own script averages over energy, so counts and shares are approximate.", "A shell's centre is the mean energy of the middle 80% of its filled states, over all its element's atoms, and its marks are the means around their 10% and 90% points. Its count includes its share of the bonds, so a formally empty shell has one too.", "What a shell has below the lowest energy that is counted, as in the 2s bands of N, O and F, is left out, so its count can be short.", "Energies are from the valence-band top, and states are counted down to −12 eV, or −17 for Pb 6s. A shell may have gaps between its marks, so its centre is a mean and needn't be a level. Weight in a distant band can pull a mark far out, and the centre too.", "The shares of the highest filled and the lowest empty state are means over any states that are degenerate with them. Those within 0.3 eV can differ, since a flatter band nearby can outweigh that state.", "These states are calculated without spin–orbit coupling, which would split Pb 6p.", "The remaining notes are on the crystal's structure and ground state.", "Nearly all the compounds of Fr from which the hull is built are copies of like elements' compounds, so a missing competing phase is likelier than usual.", "Without spin–orbit coupling, the gap in r²SCAN of a halide of Tl or Pb is typically about 10% too narrow.", "With spin–orbit coupling a gap in r²SCAN is usually too narrow, so it needn't be nearer the real one than the gap without."], "caution": "Some of these results are doubtful; see the notes after them.", "values": {"filled_shells": {"Pb 6s": {"electrons_per_atom": 1.9, "centre_eV": -5.4, "lower_mark_eV": -8.0, "upper_mark_eV": -0.7}, "Pb 6p": {"electrons_per_atom": 0.7, "centre_eV": -4.4, "lower_mark_eV": -6.7, "upper_mark_eV": -2.7}, "F 2p": {"electrons_per_atom": 5.7, "centre_eV": -3.23, "lower_mark_eV": -4.9, "upper_mark_eV": -2.4}}, "shares_within_0.3_eV_of_the_valence_band_top_percent": {"F 2p": 59, "Pb 6s": 37, "Pb 6p": 2, "the rest": 2}, "shares_within_0.3_eV_of_the_conduction_band_bottom_percent": {"Pb 6p": 44, "F 2p": 4, "Pb 6s": 1, "the rest": 50}, "shares_of_the_highest_filled_state_percent": {"F 2p": 60, "Pb 6s": 38, "the rest": 2}, "shares_of_the_lowest_empty_state_percent": {"Pb 6p": 17, "F 2p": 7, "the rest": 76}}, "structure": {"cell": {"a": 4.838, "c": 15.285}, "sites": [["Fr", "4e", 0, 0, 0.3526], ["Pb", "2a", 0, 0, 0], ["F", "4c", 0, 0.5, 0], ["F", "4e", 0, 0, 0.1592]], "relaxed_in": "r²SCAN", "starting_structure": "a guess, made by putting other elements into another crystal's structure, with its cell estimated from like compounds, by learned potentials and a fit to DFT's volumes"}, "ground_state": {"method": "r²SCAN", "program": "our DFT code", "energy_above_hull_meV_per_atom": 3, "magnetic_order": "none"}, "notes_on_the_results": {"notes": ["The rest of the states lies in shells that aren't named, such as most elements' outer s, or in no orbital, as between the atoms. At the conduction-band bottom it is so large that the named shells are a poor description. Most metals' empty p shells aren't projected on, so their neighbours' counts and shares take in part of that weight."]}, "run_times": {"this_property": ["Our DFT code, r²SCAN single point with density of states (7 atoms, 6×6×6 k-mesh, 12×12×12 k-mesh for the density of states): 7 s on 16 vCPUs (AMD EPYC)."]}}